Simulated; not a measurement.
{"formula": "La2MoN4", "space_group": "P2_1/c", "property": "Bader charges", "method": {"name": "r²SCAN, with Bader's analysis of the density", "program": "our DFT code", "known_error": "In our tests on over 100 crystals, our DFT code's and VASP's mean charges of an element differed by 0.01 e in the median, and by about 0.3 e at most, in perchlorates, where our DFT code's match a calculation with all the electrons."}, "notes": ["Sites are numbered by element in the order of the structure's list, and are given only where an element's atoms differ by 0.05 e or more.", "A Bader charge is not an oxidation state: in a salt it's usually smaller, and in an alloy it also counts how the atoms share the space.", "Our own script averages the atoms' charges, and gives any maximum of the density on a bond between two like atoms of a non-metal or metalloid to those atoms.", "The remaining notes are on the crystal's structure and ground state.", "The gap in r²SCAN is typically 20 to 30% too narrow, by our tests."], "structure": {"cell": {"a": 5.995, "b": 7.397, "c": 11.405, "beta": 117.04}, "sites": [["La", "4e", 0.0249, 0.0055, 0.3011], ["La", "4e", 0.2977, 0.6591, 0.5682], ["Mo", "4e", 0.3506, 0.218, 0.585], ["N", "4e", 0.1309, 0.1671, 0.1362], ["N", "4e", 0.266, 0.5196, 0.0572], ["N", "4e", 0.2794, 0.1773, 0.9234], ["N", "4e", 0.3108, 0.7473, 0.7971]], "relaxed_in": "r²SCAN", "starting_structure": "a guess, made by putting other elements into another crystal's structure, and relaxing or resizing it with learned potentials"}, "values": {"mean_charges_e": {"La": 1.98, "Mo": 2.1, "N": -1.51}, "charges_of_unlike_sites_e": {"La1": 2.0, "La2": 1.95, "N1": -1.54, "N2": -1.44, "N3": -1.52, "N4": -1.56}, "mean_basin_volumes_Å3": {"La": 19.4, "Mo": 11.5, "N": 15.6}}, "ground_state": {"method": "r²SCAN", "program": "our DFT code", "energy_above_hull_meV_per_atom": 0, "magnetic_order": "none"}, "run_times": {"this_property": ["Our DFT code, r²SCAN single point with Bader charges (28 atoms, 90 k-points): 22 s on 16 vCPUs (AMD EPYC)."]}}